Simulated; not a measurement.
{"formula": "Ra3Os2O9", "space_group": "R-3m", "property": "altermagnetism and spin splitting", "method": {"name": "r²SCAN", "program": "dft", "known_error": "Its classing of a given order agreed with a second analysis for all 137 antiferromagnets in our tests, so it is as sure as the calculated order and structure."}, "notes": ["These values belong to the calculated collinear order, which may well not be the real one, and another order would have others.", "The values leave out spin–orbit coupling.", "The remaining notes are on the crystal's structure and ground state.", "Nearly all the compounds of Ra from which the hull is built are copies of like elements' compounds, so a missing competing phase is likelier than usual.", "The ground state's band edges weren't searched for again with spin–orbit coupling, so its gap with that may be too wide. The ground state's two gaps alone don't show whether spin–orbit coupling has inverted the bands.", "The magnetic orders were compared without spin–orbit coupling, which is strong on Os, and can change which is lowest.", "r²SCAN can choose the wrong magnetic order, or give one to a crystal that really has none."], "caution": "The crystal's structure or ground state is in some doubt; see the notes after the results.", "values": {"is_altermagnet": false, "largest_spin_moment_within_a_sphere_μB": 0.63}, "structure": {"cell": {"a": 5.805, "c": 21.25}, "sites": [["Ra", "3a", 0, 0, 0], ["Ra", "6c", 0, 0, 0.2122], ["Os", "6c", 0, 0, 0.3894], ["O", "9e", 0.5, 0, 0], ["O", "18h", 0.1547, 0.8453, 0.5643]], "relaxed_in": "r²SCAN", "starting_structure": "a guess, made by putting other elements into another crystal's structure, with its cell estimated from like compounds, by learned potentials and a fit to DFT's volumes"}, "ground_state": {"method": "r²SCAN", "program": "dft", "energy_above_hull_meV_per_atom": 0, "magnetic_order": "antiferromagnetic"}, "notes_on_the_results": {"notes": ["In the calculated order, spins are opposed in 2/3 of the Os–Os pairs at 4.11 Å and in all at 4.70 Å. The real crystal's pattern can be another.", "It isn't an altermagnet, since a translation takes one spin's atoms to the other's, which makes the two spins' bands the same at every k-point. None of the orders that were searched is one.", "The remaining notes are on the crystal's structure and ground state.", "In its magnetic order, a distortion strains the crystal by up to 1.4% and shifts atoms by up to 0.04 Å, which is averaged out in the structure that is given.", "Without a U, the gap in r²SCAN of a compound with moments on an open d shell can be several times too narrow."]}}